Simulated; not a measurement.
{"film": "amorphous In–Sn oxide (In:Sn = 5:1)", "defect": "an oxygen vacancy", "series": "Oxygen vacancies in amorphous In–Sn oxide (In:Sn = 5:1), from site to site", "method": "Plane-wave PAW DFT in our DFT code, at the one k-point (¼, ¼, ¼) and at the film's own fixed lattice. r²SCAN found the structures, with the middle of a smooth cutoff at 330 eV in the searches and then at 540 eV. HSE06, DD-PBE0 and HISS are single points at those structures, at 510 eV. DD-PBE0 has 1/ε∞ = 0.242 of exact exchange, by the film's calculated ε∞, and HISS is a double range-separated hybrid. An even number of electrons was relaxed without spin, and then tested for a lower magnetic state in r²SCAN, but in the hybrids only at saddles with a narrow gap. \"HSE06, relaxed\" is no single point, but has each structure converged again in HSE06. At each charge DFT relaxed starting structures about the site, and for a full shell that stayed there a learned potential proposed more. The lowest form at the site was taken, which needn't be the lowest in the cell. Where hops were searched, it then settled, step by step, into any lower minimum that it reaches with its electrons kept, either over less than 0.2 eV or, if that minimum is no hop away, by a way no higher than its lowest hop. Values are for the settled form unless they say otherwise. A vacancy lies at that O site of the perfect film which is left over when all O are matched to those by the least movement, so it can move while trapped electrons stay on some of the same metals. An ionised one often settles at another site, and its main level then includes that move. Annealing, which wasn't done, would let an ionised one find lower sites and the glass close up further about it, and so raise its levels. Where no other start held two electrons, some moved metals or an O by 1 to 3 Å to make room for them, and how fast such a form arises is unknown. A hop moves an O or H by over 1.5 Å to another site, or changes what an H is bonded to. It keeps any trapped electrons at every minimum and saddle on its way, and in r²SCAN has a barrier back of at least 0.15 eV. Its barrier is r²SCAN's highest saddle over the start, with no zero-point energy or correction for images. Where it has several, those within 0.1 eV of that one were tested too, and some lower ones, as where its prefactor is large. Its rate adds the waiting time over any of them that lengthens the wait by a quarter or more in some method. An untested one may still be the slowest. A rate is along that one way, and counts no time in any minimum but the start. A hop's end may fall further. A single hop may be undone, so these aren't the activation energies of diffusion. Climbing-image nudged elastic bands (NEBs) ran towards the likeliest neighbouring minima. A saddle was sought at each hump, and any that converged was relaxed down both sides, until saddles, or NEBs with no hump, joined the two ends, or a few rounds had run. The lowest hops found are given, with each sort of end in turn. Rates are from harmonic transition-state theory with quantum modes and no thermal expansion, times Skodje and Truhlar's tunnelling factor for a parabolic barrier. A prefactor is one saddle's rate divided by exp(−barrier/kT), so it includes the zero-point energy, which the barrier leaves out. Every method's rate has r²SCAN's prefactor, in which any other mode within 15 cm⁻¹ of zero counts as 15. The modes are the whole cell's, at the lower cutoff. Structures and charges are r²SCAN's. A metal counts as bonded to O and to H within 2.65 and 2.45 Å for In and 2.6 and 2.35 Å for Sn. A bond to O is broken or made if it passes that by 0.15 Å on both sides. Coordinates are in Å from the O, the vacant site, the H or the middle of two H.", "film's_making": "The film is modelled by 6 cubic and periodic cells of 155 atoms, with no surface and no hydrogen of their own. They're fully oxidised (In at +3, Sn at +4), so no cation dopes them, and they have no carriers. A learned potential cooled each from a melt, at 30 K/ps from 1,900 to 700 K, at no pressure. Its cations began mixed at random, and cells so small can't show whether they would separate. 3 more of this film's cells were dropped for beginning to crystallise. r²SCAN relaxed the cells to zero pressure, though a cube keeps a shear stress, mostly of 1 to 2 GPa, and aged them: it put a vacancy (neutral, and +2) or a proton at each O, or a hydride beside each metal atom, relaxed, undid that and relaxed again, and kept forms that were over 0.04 eV lower with no O–O or metal–metal bond. A wider search can still find lower ones. A sputtered or ALD film isn't made so, and its structure may differ.", "known_errors": "A random sample of defects was repeated, across some tens of amorphous oxides of In or Sn with various other cations. At the same structures, 55 r²SCAN barriers differed in VASP by 0.04 eV (root mean square; 5% of their mean). Against the RPA at the same structures, 227 barriers differed by 14% of their mean in r²SCAN, 8% in HSE06, 7% in DD-PBE0 and 18% in HISS (root mean squares). On average r²SCAN's were 7% lower, and HISS's 7% higher. The following tests are of the same methods in amorphous In–Ga–Zn oxides, and not in this film. At 34 sites r²SCAN's search was repeated with twice the effort and another seed. Of their 50 lowest barriers, 37 stayed within 0.05 eV. The rest moved by a median of 24%, and three several-fold, mostly as the defect began in another form. At the full cutoff and with opposite finite differences, 12 hops' r²SCAN prefactors moved by 0.08 of a decade (root mean square; 20%), but the harmonic approximation itself wasn't tested. Converged again in cells eight times as large, in r²SCAN at the lower cutoff, 61 barriers moved by 0.10 eV (root mean square; 12% of their mean), and most where the defect rearranges the film widely. Nine more had saddles whose filled level lay over r²SCAN's conduction edge or within 0.3 eV of it, and at least four of those ionised. Even with their electrons kept at the defect, the nine fell by 25% on average (17% in HSE06 at those structures), and two by over 75%. ", "lab_check": "Nothing that this method gives for defects in this film has been checked against measurements. Against six measured amorphous oxides with Sn or Mg, HSE06's gaps were on average 31% too narrow, and HISS's and DD-PBE0's 12 and 15% off (root mean squares). What follows is of the same method in oxides of In, Ga and Zn alone. We found no measured barrier or rate that is known to be this defect's, so these values are unchecked. Models of films' anneals and transistors' drift that were built on like calculations have missed their tests against measurements.", "cell": {"atoms": "In50 Sn10 O95", "side_Å": 12.67, "film's_density_g/cm³": 6.92}, "site": "cell 4, site 73 (In4), an O that was chosen at random, apart from its cell's others", "charges": [{"charge": "+2", "start": {"vacant_O_site_in_the_perfect_film": {"its_metals_(and_how_many_O_each_has)": "In at 2.14 Å (5 O), In at 2.19 Å (6 O), In at 2.21 Å (6 O), In at 2.29 Å (7 O)", "Bader_charge_e": -1.28, "electron's_potential_energy_over_the_mean_at_O_eV": 0.26}}, "search": "12 relaxations at neighbouring places, 23 NEBs and 27 saddles", "hops": [{"hop": "the vacancy moves", "saddles_on_the_way": 1, "film's_change": {"furthest_move": "O by 1.63 Å", "move_over_0.5_Å": "3 O and 1 In", "bonds_broken": "2 In–O", "bonds_made": "5 In–O"}, "saddle": {"its_unstable_mode_moves_most": "O", "moving_O's_metals": "In at 2.07 Å (6 O), In at 2.13 Å (6 O), In at 2.60 Å (6 O), In at 2.61 Å (5 O)", "atoms_within_3.5_Å_of_the_moving_O_xyz": "O 0.00 0.00 0.00; In -1.21 -1.61 0.50; In 2.03 0.00 -0.64; In 0.36 2.15 1.41; In -1.30 0.32 -2.24; O 0.79 0.48 -2.58; O 1.68 2.24 -0.24; O -2.60 -0.88 -1.15; O -2.35 -0.02 1.90; O -1.58 2.61 0.71; O 2.83 -1.09 0.91; O -0.13 -2.66 1.85; O -1.25 2.35 -2.03", "imaginary_wavenumber_cm⁻¹": 92}, "end": {"metals_about_the_emptied_site": "In4"}, "end_over_the_start_eV": {"r²SCAN": -0.03, "HSE06": -0.07, "DD-PBE0": -0.07, "HISS": -0.1}, "barrier_eV": {"r²SCAN": 0.21, "HSE06": 0.18, "DD-PBE0": 0.18, "HISS": 0.15}, "barrier's_range_across_methods": {"eV": 0.06, "percent_of_their_mean": 34}, "zero-point_change_eV": 0.01, "rates": {"100 °C": {"prefactor_THz": 2.1, "log10_of_the_rate_per_second": {"r²SCAN": 9.5, "HSE06": 9.9, "DD-PBE0": 9.9, "HISS": 10.3}, "range_in_decades": 0.8}, "250 °C": {"prefactor_THz": 2.3, "log10_of_the_rate_per_second": {"r²SCAN": 10.3, "HSE06": 10.6, "DD-PBE0": 10.6, "HISS": 10.9}, "range_in_decades": 0.6}, "400 °C": {"prefactor_THz": 2.4, "log10_of_the_rate_per_second": {"r²SCAN": 10.8, "HSE06": 11.0, "DD-PBE0": 11.0, "HISS": 11.2}, "range_in_decades": 0.5}}}, {"hop": "the vacancy moves", "saddles_on_the_way": 1, "film's_change": {"furthest_move": "O by 1.91 Å", "move_over_0.5_Å": "3 O and 2 In", "bonds_broken": "2 In–O", "bonds_made": "4 In–O"}, "saddle": {"its_unstable_mode_moves_most": "O", "moving_O's_metals": "In at 1.98 Å (5 O), In at 1.98 Å (5 O)", "atoms_within_3.5_Å_of_the_moving_O_xyz": "O 0.00 0.00 0.00; In 0.32 0.98 -1.69; In 0.48 0.15 1.92; O 0.64 -1.99 1.76; O -1.68 0.48 -2.25; O 0.58 -2.60 -1.20; O -2.20 -1.84 0.67; In -2.85 -0.61 -0.83; In 2.11 -2.27 0.27; In -0.70 -3.15 0.39; O -1.34 -0.03 3.00; O 2.84 0.63 1.55; O 1.00 2.96 1.07; O 2.24 1.97 -1.43; O -0.15 3.14 -1.36", "imaginary_wavenumber_cm⁻¹": 124}, "end": {"metals_about_the_emptied_site": "In4"}, "end_over_the_start_eV": {"r²SCAN": 0.38, "HSE06": 0.5, "DD-PBE0": 0.49, "HISS": 0.71}, "barrier_eV": {"r²SCAN": 0.8, "HSE06": 0.9, "DD-PBE0": 0.89, "HISS": 1.08}, "barrier's_range_across_methods": {"eV": 0.29, "percent_of_their_mean": 31}, "zero-point_change_eV": -0.05, "rates": {"100 °C": {"prefactor_THz": 90.0, "log10_of_the_rate_per_second": {"r²SCAN": 3.2, "HSE06": 1.8, "DD-PBE0": 1.9, "HISS": -0.7}, "range_in_decades": 3.9}, "250 °C": {"prefactor_THz": 80.0, "log10_of_the_rate_per_second": {"r²SCAN": 6.2, "HSE06": 5.2, "DD-PBE0": 5.3, "HISS": 3.5}, "range_in_decades": 2.8}, "400 °C": {"prefactor_THz": 75.0, "log10_of_the_rate_per_second": {"r²SCAN": 7.9, "HSE06": 7.2, "DD-PBE0": 7.2, "HISS": 5.8}, "range_in_decades": 2.1}}}, {"hop": "the vacancy moves", "saddles_on_the_way": 2, "film's_change": {"furthest_move": "O by 2.23 Å", "move_over_0.5_Å": "10 O and 2 In", "bonds_broken": "8 In–O", "bonds_made": "5 In–O"}, "saddle": {"its_unstable_mode_moves_most": "O", "moving_O's_metals": "In at 2.16 Å (5 O), In at 2.19 Å (6 O), In at 2.58 Å (7 O), In at 2.60 Å (6 O)", "atoms_within_3.5_Å_of_the_moving_O_xyz": "O 0.00 0.00 0.00; In -2.07 0.58 0.17; In 1.19 1.23 1.37; In -0.64 -2.50 -0.08; O -1.88 -1.08 1.43; In 0.71 1.72 -1.82; O 2.33 1.06 -0.71; O -1.35 1.33 -1.96; O 0.76 -1.82 -1.93; O 0.50 2.87 0.24; In 2.55 -1.04 -1.02; In -0.95 -0.72 -2.78; O 0.02 0.96 3.06; O -2.16 -1.86 -1.54", "imaginary_wavenumber_cm⁻¹": 73}, "end": {"metals_about_the_emptied_site": "In3"}, "end_over_the_start_eV": {"r²SCAN": 1.06, "HSE06": 1.02, "DD-PBE0": 1.02, "HISS": 1.06}, "barrier_eV": {"r²SCAN": 1.4, "HSE06": 1.42, "DD-PBE0": 1.42, "HISS": 1.54}, "barrier's_range_across_methods": {"eV": 0.14, "percent_of_their_mean": 10}, "zero-point_change_eV": -0.05, "rates": {"100 °C": {"prefactor_THz": 1100.0, "log10_of_the_rate_per_second": {"r²SCAN": -3.8, "HSE06": -4.1, "DD-PBE0": -4.1, "HISS": -5.7}, "range_in_decades": 1.9}, "250 °C": {"prefactor_THz": 1100.0, "log10_of_the_rate_per_second": {"r²SCAN": 1.6, "HSE06": 1.4, "DD-PBE0": 1.4, "HISS": 0.2}, "range_in_decades": 1.4}, "400 °C": {"prefactor_THz": 1100.0, "log10_of_the_rate_per_second": {"r²SCAN": 4.6, "HSE06": 4.4, "DD-PBE0": 4.4, "HISS": 3.5}, "range_in_decades": 1.1}}, "notes": ["Its prefactor is unusually large, as the modes are much softer at the saddle. The harmonic rate may be too high, or another of its saddles may limit it."]}], "notes": ["The search also has a saddle that r²SCAN converged from a structure to which HSE06 had carried a higher one.", "At the start, relaxing in HSE06 led to another structure, with a move of 0.9 Å, so that has no value."]}], "note_on_the_runs": "A run of rough relaxations has up to four, with the time of all and the steps of the longest.", "run_times": ["rough r²SCAN relaxations of a search, in our DFT code, 3 runs (154 atoms): 401 to 824 s each on 4 vCPUs (AMD EPYC, Intel Xeon).", "rough r²SCAN bands, with their saddles and descents, in our DFT code, 23 runs (154 atoms): 232 to 7,425 s each on 4 vCPUs (AMD EPYC, AMD EPYC 9755, Intel Xeon).", "r²SCAN saddle search and single point, in our DFT code, 4 runs (154 atoms): 179 to 492 s each on 8 vCPUs (AMD EPYC, AMD EPYC 9755, Intel Xeon).", "HSE06 saddle search and single point, in our DFT code, 4 runs (154 atoms): 26 to 39 s each on one H100.", "a rough r²SCAN saddle and its descents, in our DFT code (154 atoms): 323 s on 4 vCPUs (AMD EPYC).", "single points in HSE06, DD-PBE0, HISS, with the search for lower states, in our DFT code, 6 runs (154 atoms): 36 to 61 s each on one H100.", "r²SCAN relaxation and single point, in our DFT code, 3 runs (154 atoms): 322 to 514 s each on 8 vCPUs (Intel Xeon).", "HSE06 relaxation and single point, in our DFT code, 3 runs (154 atoms): 20 to 28 s each on one H100.", "the whole cell's rough r²SCAN force constants, by finite differences, in our DFT code, 4 runs (154 atoms): 143 to 171 s each on one H100."]}